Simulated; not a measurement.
{"subject": "Segregation of O to the Σ3 (112)[1-10] symmetric tilt boundary of W (bcc)", "series": ["Guests at the Σ3 (112)[1-10] symmetric tilt boundary of W (bcc), in which the guest changes", "O at the grain boundaries of W (bcc), in which the boundary changes", "O at the Σ3 (112)[1-10] symmetric tilt boundary of bcc metals, in which the host changes"], "method": "Plane-wave PAW r²SCAN, at a cutoff of 540 eV, with no spin–orbit coupling, zero-point energy or entropy. The periodic cell has 120 sites and one guest for every 0.74 nm² of the boundary, 9.0 Å from its images. Its size is fixed, and its second boundary, whose atoms are held, is 13.0 Å away. The learned potential PET-MAD proposed forms at the boundary from 42 starts. r²SCAN relaxed 7 of those forms, mostly the likeliest to be lowest. The perfect crystal, in a cell of 128 sites, was searched likewise. The starts had the guest both on sites and in holes, and an atom that it replaces goes to the perfect crystal. A guest beside a vacancy wasn't tried, and a large one may lie lower there. Relaxations ran to 0.015 eV/Å, looser than the program's default, on 6 k-points with a Gaussian smearing of 0.25 eV. Each energy is a single point on 30 k-points, at a smearing of 0.15 eV, with a search for lower electronic states, extrapolated to no smearing. In those the program solves a few k-points and interpolates to the rest, which isn't its default, and the search's trials take a coarser mesh. The other cells' meshes are about as dense. The other methods are such single points on r²SCAN's lowest structures, scaled to their own volume of W: PBEsol (510 eV, lengths × 0.9952) and RPBE (510 eV, lengths × 1.0091). Neighbours are an element's atoms up to 1.25 times as far as its nearest. A segregation energy is a form's energy less that of the guest's lowest form in the perfect crystal, so a negative one means that the boundary binds it. Whether the guest would dissolve or precipitate isn't tested.", "known_errors": "In our tests on 14 cases in metals, twice the area moved the lowest segregation energy by 0.04 eV on average (6% of the mean size, and at most 0.20 eV), and the change in the work of separation by 0.05 eV on average (5% of the mean size, and at most 0.39 eV). Harder searches on other potentials found a form over 0.05 eV lower, in the bulk or at the boundary, in none of 40 random cases, and on the faces in 1 of 40.", "lab_check": "This sort missed its lab check, of segregation energies in metals. Differences between guests' enthalpies in one metal were off by 0.43 eV, or 139% of their measured size. The median of three of our higher-energy boundaries stood for a polycrystal. Ours is the lowest site's energy at 0 K, while a measurement is made hot, and averages over many sites.", "clean_boundary": {"method": "r²SCAN", "crystal": "bcc", "sigma": 3, "disorientation_deg": 60.0, "energy_J_m2": 0.831, "excess_volume_A": 0.09, "work_of_separation_J_m2": 6.65, "roomiest_hole_radius_A": 1.97, "roomiest_hole_radius_in_the_bulk_A": 1.77, "repeat_in_coincidence_cells": 1, "found_by": "A search of 3,727 trials on interatomic potentials, ranked by the learned PET-MAD, varied the grains' slide, the boundary's number of atoms and its repeat, at the crystal's composition. r²SCAN relaxed the lowest candidates, and this is the lowest of those that ended soundly, or the simplest that ties with it."}, "in_the_perfect_crystal": [{"form": "interstitial", "r²SCAN": {"nearest_site_of_the_clean_cell_A": 1.76, "guest_to_neighbours_A": {"W": [1.95, 1.95, 1.96, 1.96]}, "guest_Voronoi_volume_A3": 10.2, "largest_move_of_the_host_A": 0.19, "guest_Bader_charge_e": -1.31}}, {"form": "in place of W", "r²SCAN": {"site_without_the_guest": {"neighbours": "14 W at a mean 2.92 Å", "Voronoi_volume_A3": 15.9}, "guest_off_that_site_A": 1.28, "guest_to_neighbours_A": {"W": [2.05, 2.21, 2.21, 2.21, 2.21]}, "guest_Voronoi_volume_A3": 13.7, "largest_move_of_the_host_A": 0.16, "guest_Bader_charge_e": -1.23, "above_the_lowest_eV": 0.28}}], "at_the_boundary": [{"form": "interstitial, on the plane", "such_places_per_nm2": 8.13, "r²SCAN": {"nearest_site_of_the_clean_cell_A": 1.89, "guest_to_neighbours_A": {"W": [2.03, 2.03, 2.09, 2.12, 2.12]}, "guest_Voronoi_volume_A3": 10.0, "largest_move_of_the_host_A": 0.14, "guest_Bader_charge_e": -1.34, "segregation_energy_eV": -1.77}}, {"form": "interstitial, on the plane", "such_places_per_nm2": 16.26, "r²SCAN": {"nearest_site_of_the_clean_cell_A": 1.78, "guest_to_neighbours_A": {"W": [1.95, 1.96, 1.96, 2.01]}, "guest_Voronoi_volume_A3": 10.7, "largest_move_of_the_host_A": 0.2, "guest_Bader_charge_e": -1.29, "segregation_energy_eV": -1.18}}, {"form": "interstitial, 1.2 Å from the plane", "such_places_per_nm2": 32.52, "r²SCAN": {"nearest_site_of_the_clean_cell_A": 1.73, "guest_to_neighbours_A": {"W": [1.94, 1.95, 1.97, 1.98]}, "guest_Voronoi_volume_A3": 10.6, "largest_move_of_the_host_A": 0.21, "guest_Bader_charge_e": -1.29, "segregation_energy_eV": -0.77}}, {"form": "interstitial, 0.9 Å from the plane", "such_places_per_nm2": 32.52, "r²SCAN": {"nearest_site_of_the_clean_cell_A": 1.67, "guest_to_neighbours_A": {"W": [1.94, 1.94, 2.02, 2.02]}, "guest_Voronoi_volume_A3": 10.5, "largest_move_of_the_host_A": 0.26, "guest_Bader_charge_e": -1.3, "segregation_energy_eV": -0.7}}, {"form": "interstitial, 1.2 Å from the plane", "such_places_per_nm2": 16.26, "r²SCAN": {"nearest_site_of_the_clean_cell_A": 1.62, "guest_to_neighbours_A": {"W": [1.96, 1.99, 2.05, 2.22, 2.27]}, "guest_Voronoi_volume_A3": 9.9, "largest_move_of_the_host_A": 0.37, "guest_Bader_charge_e": -1.34, "segregation_energy_eV": -0.7}}, {"form": "in place of W, 0.8 Å from the plane", "such_places_per_nm2": 16.26, "r²SCAN": {"site_without_the_guest": {"neighbours": "13 W at a mean 2.91 Å", "Voronoi_volume_A3": 16.2}, "guest_off_that_site_A": 1.26, "guest_to_neighbours_A": {"W": [2.08, 2.12, 2.18, 2.26, 2.39]}, "guest_Voronoi_volume_A3": 14.0, "largest_move_of_the_host_A": 0.19, "guest_Bader_charge_e": -1.23, "segregation_energy_eV": -0.31}}], "lowest_form": {"segregation_energy_eV": {"r²SCAN": -1.77, "PBEsol": -1.67, "RPBE": -1.53}, "agreement": "The methods agree on the sign. In r²SCAN, PBEsol and RPBE the boundary binds the guest. They span 0.24 eV, or 14% of the largest."}, "cohesion": {"method": "The cell is parted at the weakest cut that was found for the clean boundary (others may be as weak) by 13 Å of vacuum, with a dipole correction, and relaxed. The change in the work of separation is the guest's energy on the faces less that in its lowest form at the boundary (Rice and Wang's measure), so a positive one strengthens it and a negative one embrittles it. This is ideal brittle parting, with no plasticity, and it matters only as far as the guest gathers there. r²SCAN relaxed 3 of the potential's forms on the faces.", "lab_check": "This sort passed its lab check, of the sign of a guest's effect on cohesion in metals. Most of those measurements are loose, and the size of the change is unchecked.", "with_the_guest_in_its_lowest_form_on_or_just_under_either_face": {"form": "added, 1.4 Å beyond the outermost plane of a face", "r²SCAN": {"guest_to_neighbours_A": {"W": [1.92, 1.94]}, "largest_move_of_the_host_A": 0.09, "guest_Bader_charge_e": -1.11, "change_in_work_function_eV": 0.31, "segregation_energy_eV": -5.46}, "change_in_work_of_separation_eV_per_guest": {"r²SCAN": -3.69, "PBEsol": -3.54, "RPBE": -3.86}, "at_this_coverage": {"r²SCAN": {"J_m2": -0.8, "percent_of_the_clean_work": -12.0}}, "agreement": "The methods agree on the sign. In r²SCAN, PBEsol and RPBE it lowers the work of separation of the boundary. They span 0.32 eV, or 8% of the largest."}, "with_the_guest_left_where_that_cut_finds_it": {"form": "added, 1.4 Å beyond the outermost plane of a face", "r²SCAN": {"guest_to_neighbours_A": {"W": [1.92, 1.94]}, "largest_move_of_the_host_A": 0.1, "guest_Bader_charge_e": -1.11, "change_in_work_function_eV": 0.31, "segregation_energy_eV": -5.44}, "change_in_work_of_separation_eV_per_guest": {"r²SCAN": -3.67, "PBEsol": -3.53, "RPBE": -3.85}, "at_this_coverage": {"r²SCAN": {"J_m2": -0.8, "percent_of_the_clean_work": -12.0}}, "agreement": "The methods agree on the sign. In r²SCAN, PBEsol and RPBE it lowers the work of this parting, which isn't the easiest. They span 0.32 eV, or 8% of the largest."}}, "structure": {"about": "The lowest form at the boundary, relaxed in r²SCAN, in Å, from the guest outwards. The boundary is normal to z.", "cell": [[8.963, 0.0, 0.0], [4.482, 8.233, 0.0], [0.0, 0.0, 26.052]], "atoms": "O 0.00 0.00 0.00; W 0.25 1.38 1.47; W 0.25 1.37 -1.47; W -2.07 0.29 0.00; W 0.24 -1.55 1.42; W 0.24 -1.56 -1.42; W 2.56 0.35 0.00; W -2.04 -2.47 0.00; W -2.01 -0.57 2.66; W -2.01 -0.57 -2.66; W 2.50 -2.41 0.00; W 2.48 -0.56 2.64; W 2.48 -0.57 -2.64; W -2.00 3.08 0.00; W 2.49 3.07 0.00; W 0.24 0.36 -3.93; W 0.24 0.36 3.93; W -2.00 2.18 -2.64; W -2.00 2.18 2.64; W 2.49 2.19 -2.66; W 2.48 2.19 2.66; W 0.24 4.03 -1.38; W 0.24 4.03 1.38; W 0.24 -2.39 3.95; W 0.24 -2.39 -3.95; W -2.00 -3.31 2.64; W -2.00 -3.32 -2.65; W -4.24 -1.47 1.38; W -4.24 -1.47 -1.38; W 2.48 -3.31 2.64; W 2.48 -3.31 -2.64; W 0.24 3.12 -3.97; W 0.24 3.12 3.97; W 4.72 1.26 1.37; W 4.72 1.26 -1.37; W -2.00 1.28 5.23; W -2.00 1.27 -5.23; W -2.00 -1.47 5.23; W -2.00 -1.47 -5.23; W -4.24 0.36 -3.94; W -4.24 0.36 3.94; W 2.48 1.27 5.23; W 2.48 1.27 -5.23; W 2.48 -1.47 5.23; W 2.48 -1.47 -5.23; W -4.24 -2.38 3.94; W -4.24 -2.38 -3.94; W 4.73 4.00 -1.37; W 4.73 4.00 1.37; W 0.24 -0.56 6.53; W 0.24 -0.56 -6.53; W 0.24 2.19 -6.52; W 0.24 2.19 6.52; W -2.00 4.02 -5.23; W -2.00 4.02 5.23; W 4.73 3.10 -3.94; W 4.73 3.11 3.94; W 2.49 4.02 -5.23; W 2.49 4.02 5.23; W 0.24 -3.30 6.53; W 0.24 -3.30 -6.53; W -4.24 -0.56 -6.52; W -4.24 -0.56 6.52; W -2.00 0.35 -7.82; W -2.00 0.36 7.82; W 2.48 0.35 -7.82; W 2.48 0.36 7.82; W 4.72 2.19 -6.52; W 4.72 2.19 6.52; W -2.00 -2.39 -7.82; W -2.00 -2.39 7.82; W -4.24 -3.30 6.53; W -4.24 -3.30 -6.53; W 2.48 -2.39 7.82; W 2.48 -2.39 -7.82; W -2.00 3.10 -7.82; W -2.00 3.10 7.82; W 2.48 3.10 -7.82; W 2.48 3.10 7.82; W 0.24 1.27 -9.10; W 0.24 1.27 9.10; W 0.24 -1.48 9.10; W 0.24 -1.48 -9.10; W 0.24 4.01 -9.10; W 0.24 4.01 9.10; W -4.24 -1.48 -9.10; W -4.24 -1.48 9.10; W 4.72 1.27 9.10; W 4.72 1.27 -9.10; W -2.00 -0.55 -10.40; W -2.00 -0.55 10.40; W 2.48 -0.55 10.40; W 2.48 -0.55 -10.40; W -2.00 2.20 -10.40; W -2.00 2.20 10.40; W 2.48 2.19 -10.40; W 2.48 2.20 10.40; W 4.72 4.01 9.10; W 4.72 4.01 -9.10; W -2.00 -3.29 -10.40; W -2.00 -3.29 10.40; W 2.48 -3.29 10.40; W 2.48 -3.29 -10.40; W 0.24 0.36 -11.66; W 0.24 0.36 11.66; W 0.24 -2.38 -11.66; W 0.24 -2.38 11.66; W 0.24 3.10 -11.66; W 0.24 3.10 11.66; W -4.24 0.36 -11.66; W -4.24 0.36 11.66; W -4.24 -2.38 -11.66; W -4.24 -2.38 11.66; W 4.72 3.10 -11.66; W 4.72 3.10 11.66; W -2.00 1.29 -13.03; W -2.00 -1.45 -13.03; W 2.48 1.29 -13.03; W 2.48 -1.45 -13.03; W -2.00 4.04 -13.03; W 2.48 4.04 -13.03"}, "run_times": ["relaxations with the learned potential PET-MAD, which propose the guest's sites, 4 runs (120 to 128 atoms): 50 to 162 s each on 16 vCPUs (AMD EPYC, Intel Xeon).", "r²SCAN relaxation, 13 runs (120 to 129 atoms): 142 to 2,378 s each on 8 vCPUs (AMD EPYC, Intel Xeon).", "r²SCAN single point, with a search for lower electronic states, in the DFT code, 2 runs (120 to 128 atoms): 325 to 914 s each on 16 vCPUs (AMD EPYC).", "r²SCAN single point, with a search for lower electronic states, in the DFT code, 2 runs (128 to 129 atoms): 34 to 43 s each on one H200.", "PBEsol stresses of the perfect crystal, for its lattice, in the DFT code (1 atoms): 4 s on 16 vCPUs (AMD EPYC).", "PBEsol single point, with a search for lower electronic states, in the DFT code, 2 runs (128 to 129 atoms): 16 to 17 s each on one H200.", "RPBE stresses of the perfect crystal, for its lattice, in the DFT code (1 atoms): 5 s on 16 vCPUs (AMD EPYC).", "RPBE single point, with a search for lower electronic states, in the DFT code, 2 runs (128 to 129 atoms): 18 to 27 s each on one H200.", "r²SCAN single point, with a search for lower electronic states, in the DFT code, 9 runs (120 to 121 atoms): 45 to 199 s each on one H100.", "PBEsol single point, with a search for lower electronic states, in the DFT code, 5 runs (120 to 121 atoms): 25 to 47 s each on one H100.", "RPBE single point, with a search for lower electronic states, in the DFT code, 5 runs (120 to 121 atoms): 30 to 79 s each on one H100.", "r²SCAN relaxation, 5 runs (120 to 121 atoms): 18 to 34 s each on one H100."]}